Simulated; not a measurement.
{"what": "One Ar atom of 25 eV hits chlorinated monoclinic HfO₂(-111), with 2.3 terminal Cl and 6.9 bridging Cl per nm², along the normal, as an ion from a plasma would", "aimed_at": "a point 0.1 Å from the highest atom, which is Cl", "series": "Other records change one of the energy, the projectile, the angle, the aim and the surface.", "method": "Born–Oppenheimer dynamics on r²SCAN forces from plane-wave PAW DFT in VASP, at a cutoff of 400 eV, with the PAW files Cl_h, Hf_sv_GW, O_GW_new and Ar_GW, the Γ point, Gaussian smearing of 0.08 eV and no dipole correction. Our script moved the atoms by velocity Verlet, with a varying time step. The slab was relaxed in r²SCAN, to forces of 0.04 eV/Å, and starts at rest, with no thermal or zero-point motion. The Ar arrives as a neutral atom with 25 eV far from the surface, and stands for an ion that has been neutralised on its way in. The atoms at the slab's back are on weak springs, with friction and a mass of at least 16 daltons, so that they take up the shock as a deep solid would. Atoms over 6.5 Å to the side of the first contact have a weaker friction, which takes up what would have spread sideways, unless the projectile has touched them or they're off their sites. Spin-polarised states are tried as atoms come loose. They're also tried every 70 steps while a bond is broken. If a trial's state is lower, and the atom or group that gains the moment is loose, that gets the difference back as motion, having been pulled back by too high a state. Otherwise the difference is lost. Whatever comes clear of the slab is taken out of the cell, and its energy is corrected for the rest of its way by calculating it and the slab apart. The run ends 60 fs after the last atom had 1 eV or was on its way out, or at a limit of time or steps. It goes on for up to 510 fs after the hardest collision while a halogen, or a projectile heavier than He, is driven in and most of the energy is potential, since it may then rebound. If a bond has changed, an atom other than H is over 2 Å from its place, or the slab has gained or lost an atom, it's then relaxed with its back held, which is a sudden quench.", "surface": "The slab was cut from the bulk crystal, with 3 trilayers, of which the lowest is held. Some of the top layer's O were each exchanged for two Cl, at places that were sought with the learned potential PET-MAD and ranked in r²SCAN+rVV10. Its back has the same ending, which is held too. Its Cl are crowded, as close as about 3 Å, so taking one off also releases strain. For this impact it was repeated sideways, to 2 times the area. The cell is Hf₇₂Cl₄₈O₁₂₀, over 262 Å², and 11.3 Å thick. Here only 84 atoms count as its back, and the rest are free.", "known_errors": "This is one trajectory, and no yield or mean. The first collision changes smoothly with the aim and the energy, but what leaves and what damage stays can change wholly with a shift of a few tenths of an Å, as a real surface's vibrations would bring. The surface is undamaged, where one under a plasma is soon disordered. The electrons stay in their ground state, so an ion's neutralisation energy and any heating of the electrons are left out. The usual cells' sizes and frictions were tested with the learned potential NEP89 and a ZBL repulsion, on 780 impacts of Ar at 25 to 75 eV on 13 surfaces, against cells of about 800 to 1,500 atoms, which for the amorphous ones were wider but no deeper. The projectile's fate was the same in 97%, and the energy that it kept differed by a mean 0.4% of the impact's. Where either cell lost an atom off its top, both lost as many in about 70%. The counts of broken bonds differed by 28% of their mean. This sort of impact hasn't been checked against measurements.", "depths": "Depths count down from the host's top, which is the highest atom of its own elements in the slab at rest, outside any loose molecule, and are negative above that. Bonds are judged by distance.", "first_atoms_near_the_line_of_flight_in_r²SCAN": [{"atom": "Cl", "depth_Å": -2.15, "off_the_line_by_Å": 0.07, "bonded_to": "1 Hf", "its_shortest_bond_Å": 2.42, "Bader_charge_e": -0.66}, {"atom": "Hf", "depth_Å": 0.16, "off_the_line_by_Å": 0.7, "bonded_to": "2 Cl and 5 O", "its_shortest_bond_Å": 1.98, "Bader_charge_e": 2.58}, {"atom": "O", "depth_Å": 0.34, "off_the_line_by_Å": 1.62, "bonded_to": "3 Hf", "its_shortest_bond_Å": 1.98, "Bader_charge_e": -1.23}, {"atom": "O", "depth_Å": 1.01, "off_the_line_by_Å": 1.52, "bonded_to": "4 Hf", "its_shortest_bond_Å": 2.08, "Bader_charge_e": -1.34}], "the_trajectory_in_r²SCAN": {"fs": 334, "steps": 134, "the_projectile's_greatest_depth_Å": -3.26, "its_closest_approaches_Å": {"Cl": 1.63}, "what_came_clear": [{"what": "Ar", "through": "the top", "clear_after_fs": 205, "kinetic_energy_far_away_eV": 0.54, "degrees_from_the_normal": 52, "turned_by_degrees": 128, "cost_of_the_rest_of_its_way_when_taken_out_eV": 0.02}], "greatest_kinetic_energy_of_one_of_the_slab's_atoms_eV": {"O": {"in_the_trajectory": 0.93, "from_a_head-on_collision_of_two_free_atoms": 20.42}, "Hf": {"in_the_trajectory": 5.96, "from_a_head-on_collision_of_two_free_atoms": 14.94}, "Cl": {"in_the_trajectory": 13.34, "from_a_head-on_collision_of_two_free_atoms": 24.91}}, "where_the_energy_is_at_the_end_eV": {"the_motion_of_all_that_left": 0.54, "the_motion_of_all_that_stayed": 7.28, "potential_energy": 11.05, "taken_up_by_friction": 6.58, "lost_by_the_total's_error": -0.44}, "some_steps": {"columns": ["fs", "the projectile's depth, Å", "its kinetic energy, eV", "its nearest atom, Å", "the slab's kinetic energy, eV", "the potential energy, eV"], "rows": [[1.2, -5.82, 25.01, "Cl 3.67", 0.0, 0.0], [7.1, -5.17, 24.9, "Cl 3.02", 0.0, 0.1], [13.1, -4.52, 23.71, "Cl 2.38", 0.02, 1.27], [19.4, -3.88, 16.45, "Cl 1.81", 0.91, 7.65], [24.4, -3.52, 6.51, "Cl 1.63", 5.77, 12.82], [39.8, -3.26, 0.21, "Cl 2.36", 15.76, 8.97], [78.6, -3.62, 0.56, "Cl 3.62", 10.6, 13.86], [115.4, -4.01, 0.56, "Cl 3.64", 9.81, 14.09], [154.4, -4.42, 0.56, "Cl 3.81", 9.66, 13.17], [193.4, -4.83, 0.55, "Cl 3.98", 7.85, 14.21], [235.4, null, null, null, 9.24, 11.94], [319.4, null, null, null, 8.05, 10.69]]}}, "the_hardest_collision": {"about": "The step with the greatest force on the projectile, before anything had left. Its potential energy counts from the slab at rest and the projectile far away, and is a single point in each method on r²SCAN's structures.", "fs": 24.4, "depth_Å": -3.52, "nearest_atom": "Cl", "distance_Å": 1.63, "r²SCAN_force_eV_per_Å": 32.3, "the_projectile's_kinetic_energy_eV": 6.51, "potential_energy_eV": {"r²SCAN": 12.81, "r²SCAN+rVV10": 12.69, "PBEsol": 11.99, "RPBE": 12.92}, "the_methods'_spread": "0.93 eV, which is 4% of the impact's energy"}, "afterwards": {"about": "The slab was relaxed in r²SCAN to forces of 0.06 eV/Å, which can leave a few tenths of an eV of strain. The lasting energy is that of this slab, and of each atom or group that was taken out, relaxed and at rest, over the untouched slab's and the free projectile's. The other methods' are single points on r²SCAN's structures.", "lasting_energy_eV (negative is downhill)": {"r²SCAN": 1.76, "r²SCAN+rVV10": 1.85, "PBEsol": 1.57, "RPBE": 1.4}, "methods_on_its_sign": "they agree", "starting_places_with_no_like_atom_within_1_Å": "2 Cl and 2 O", "the_furthest_moves_of_over_1_Å": ["Cl from -3.49 1.45 1.10 to -4.91 0.52 2.70", "O from -3.01 3.72 -0.63 to -3.78 1.67 0.05", "Cl from 0.59 7.31 2.14 to -0.29 6.58 1.61", "O from -0.62 3.57 -1.42 to -1.70 3.68 -1.35"]}, "starting_structure": {"about": "36 atoms at and beneath the first contact, relaxed in r²SCAN. All places are in Cartesian Å, with x and y from the aim, and z from the host's top. The line of flight crosses x = y = 0 at z = 2.13.", "cell": [[6.925, 11.033, 0.0], [-16.815, 11.033, 0.0], [0.0, 0.0, 25.3]], "r²SCAN_gap_on_these_k-points_eV": 3.57, "atoms": ["Cl -0.06 -0.03 2.15", "Cl -0.88 3.22 1.66", "Cl -1.53 -4.13 1.66", "Cl 2.72 2.15 1.45", "Cl -3.55 -1.53 1.45", "Cl 2.11 -2.23 1.11", "Cl -3.49 1.45 1.10", "O -0.43 -2.07 -0.01", "Hf 1.04 3.42 -0.01", "Hf 0.38 -3.93 -0.02", "Hf 0.61 -0.33 -0.16", "O 0.23 1.60 -0.34", "Hf 3.86 -1.68 -0.59", "Hf -1.75 2.01 -0.59", "O 2.59 0.04 -0.63", "O -3.01 3.72 -0.63", "Hf 3.93 1.66 -0.75", "Hf -2.33 -2.02 -0.76", "O -1.52 -0.02 -1.01", "O -0.62 3.57 -1.42", "O -1.28 -3.79 -1.42", "O 2.27 2.90 -1.53", "O -4.00 -0.79 -1.53", "O 1.61 -4.46 -1.53", "O 0.62 -0.85 -2.29", "O 3.36 -1.81 -2.64", "O -2.25 1.88 -2.65", "O -2.12 -1.89 -2.88", "Hf -1.06 0.04 -3.19", "O 0.19 1.66 -3.35", "Hf -0.96 3.44 -3.51", "Hf 2.12 2.29 -3.56", "O 0.30 -3.29 -3.74", "Hf 1.55 -1.67 -3.89", "O 2.62 0.26 -4.19", "O -0.13 -0.79 -4.79"]}, "run_times": ["r²SCAN relaxation in VASP, 2 runs (240 atoms): 2,219 to 4,920 s each on 32 vCPUs (AMD EPYC).", "single points of a free atom or molecule in VASP, in several spin states (r²SCAN) (1 atoms): 32 s on 16 vCPUs (AMD EPYC).", "a leg of a r²SCAN trajectory in VASP, 6 runs (241 atoms): 3,099 to 7,772 s each on 32 vCPUs (AMD EPYC).", "r²SCAN relaxation in VASP, after an impact (240 atoms): 9,186 s on 32 vCPUs (AMD EPYC).", "single points in VASP (r²SCAN, r²SCAN+rVV10, PBEsol, RPBE), 3 runs (240 to 241 atoms): 1,281 to 1,848 s each on 32 vCPUs (AMD EPYC, Intel Xeon).", "single points of a free atom or molecule in VASP, in several spin states (r²SCAN, r²SCAN+rVV10, PBEsol, RPBE) (1 atoms): 54 s on 16 vCPUs (AMD EPYC).", "r²SCAN single point in VASP, with Bader's charges by critic2 (240 atoms): 715 s on 32 vCPUs (AMD EPYC).", "single points in VASP (r²SCAN, HSE06) (241 atoms): 1,274 s on 32 vCPUs (AMD EPYC).", "single points in VASP, with no result as it ran out of memory: 668 s on 32 vCPUs (AMD EPYC).", "single points in VASP (r²SCAN, HSE06) (240 atoms): 1,088 s on 60 vCPUs (Intel Xeon).", "single points of a free atom or molecule in VASP, in several spin states (r²SCAN, HSE06) (1 atoms): 52 s on 16 vCPUs (AMD EPYC)."]}